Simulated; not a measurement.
{"formula": "Ba3B2S6", "space_group": "C2/c", "property": "infrared spectrum", "method": {"name": "r²SCAN+rVV10, from the harmonic vibrations at Γ and the Born charges, with the response to a field in r²SCAN", "program": "dft", "known_error": "In our tests of r²SCAN on 200 measured infrared and Raman lines of 41 crystals, half of the frequencies were within 1.6% and nine in ten within 7%, soft ones worst, but no intensity was compared with a measurement."}, "notes": ["By symmetry, the optical modes are 16Ag + 17Bg, seen in Raman spectra alone; and 15Au + 15Bu, seen in infrared spectra alone.", "Only a few kinds of bond are examined in naming a mode's motion, so it may also stretch others.", "The lines are at their harmonic, transverse frequencies. Stability away from Γ wasn't calculated. Intensities are areas, averaged over directions and for a mole of the formula as it's written. A relative one has the largest as 100, and is null where symmetry forbids the line. Brackets give the direction of the field that is absorbed. Only the main shares of the kinetic energy are given.", "The remaining notes are on the crystal's structure and ground state.", "The gap in r²SCAN+rVV10 is typically 20 to 30% too narrow, by our tests."], "caution": "Some of these results are doubtful; see the notes after them.", "values": {"infrared_active_lines": 30, "strongest_line_cm-1": 846, "its_intensity_km_per_mol": 978, "total_intensity_km_per_mol": 4179, "highest_polar_longitudinal_frequency_cm-1": 873, "lines": [{"frequency_cm-1": 40, "symmetry": "Ag", "relative_intensity": null, "raman_active": true, "kinetic_energy": "Ba 64%, S 32%"}, {"frequency_cm-1": 44, "symmetry": "Bg", "relative_intensity": null, "raman_active": true, "kinetic_energy": "Ba 76%, S 21%"}, {"frequency_cm-1": 50, "symmetry": "Au (∥ b)", "relative_intensity": 0, "raman_active": false, "kinetic_energy": "Ba 70%, S 27%"}, {"frequency_cm-1": 55, "symmetry": "Bu (⊥ b)", "relative_intensity": 0, "raman_active": false, "kinetic_energy": "Ba 81%, S 17%"}, {"frequency_cm-1": 60, "symmetry": "Bg", "relative_intensity": null, "raman_active": true, "kinetic_energy": "Ba 82%, S 16%"}, {"frequency_cm-1": 61, "symmetry": "Ag", "relative_intensity": null, "raman_active": true, "kinetic_energy": "Ba 78%, S 20%"}, {"frequency_cm-1": 64, "symmetry": "Bg", "relative_intensity": null, "raman_active": true, "kinetic_energy": "Ba 83%, S 17%"}, {"frequency_cm-1": 68, "symmetry": "Ag", "relative_intensity": null, "raman_active": true, "kinetic_energy": "Ba 81%, S 18%"}, {"frequency_cm-1": 69, "symmetry": "Bu (⊥ b)", "relative_intensity": 0, "raman_active": false, "kinetic_energy": "Ba 89%"}, {"frequency_cm-1": 69, "symmetry": "Au (∥ b)", "relative_intensity": 0, "raman_active": false, "kinetic_energy": "Ba 80%, S 20%"}, {"frequency_cm-1": 80, "symmetry": "Au (∥ b)", "relative_intensity": 0, "raman_active": false, "kinetic_energy": "Ba 76%, S 22%"}, {"frequency_cm-1": 82, "symmetry": "Bg", "relative_intensity": null, "raman_active": true, "kinetic_energy": "Ba 83%, S 16%"}, {"frequency_cm-1": 94, "symmetry": "Ag", "relative_intensity": null, "raman_active": true, "kinetic_energy": "Ba 85%"}, {"frequency_cm-1": 95, "symmetry": "Bg", "relative_intensity": null, "raman_active": true, "kinetic_energy": "Ba 84%, S 15%"}, {"frequency_cm-1": 104, "symmetry": "Bu (⊥ b)", "relative_intensity": 2, "raman_active": false, "kinetic_energy": "Ba 95%"}, {"frequency_cm-1": 122, "symmetry": "Au (∥ b)", "relative_intensity": 11, "raman_active": false, "kinetic_energy": "S 71%, Ba 24%"}, {"frequency_cm-1": 123, "symmetry": "Ag", "relative_intensity": null, "raman_active": true, "kinetic_energy": "S 66%, Ba 30%"}, {"frequency_cm-1": 125, "symmetry": "Bg", "relative_intensity": null, "raman_active": true, "kinetic_energy": "S 77%", "motion": "shifts BS₃ groups"}, {"frequency_cm-1": 126, "symmetry": "Bu (⊥ b)", "relative_intensity": 27, "raman_active": false, "kinetic_energy": "S 65%, Ba 27%", "motion": "shifts BS₃ groups"}, {"frequency_cm-1": 131, "symmetry": "Bu (⊥ b)", "relative_intensity": 27, "raman_active": false, "kinetic_energy": "S 66%, Ba 27%", "motion": "shifts BS₃ groups"}, {"frequency_cm-1": 134, "symmetry": "Au (∥ b)", "relative_intensity": 16, "raman_active": false, "kinetic_energy": "S 74%, Ba 21%"}, {"frequency_cm-1": 134, "symmetry": "Ag", "relative_intensity": null, "raman_active": true, "kinetic_energy": "S 76%, Ba 20%"}, {"frequency_cm-1": 138, "symmetry": "Au (∥ b)", "relative_intensity": 3, "raman_active": false, "kinetic_energy": "S 73%, Ba 20%"}, {"frequency_cm-1": 140, "symmetry": "Bu (⊥ b)", "relative_intensity": 12, "raman_active": false, "kinetic_energy": "S 88%", "motion": "turns BS₃ groups"}, {"frequency_cm-1": 142, "symmetry": "Ag", "relative_intensity": null, "raman_active": true, "kinetic_energy": "S 78%", "motion": "shifts BS₃ groups"}, {"frequency_cm-1": 142, "symmetry": "Bg", "relative_intensity": null, "raman_active": true, "kinetic_energy": "S 79%, Ba 16%"}, {"frequency_cm-1": 144, "symmetry": "Bg", "relative_intensity": null, "raman_active": true, "kinetic_energy": "S 80%, Ba 18%", "motion": "turns BS₃ groups"}, {"frequency_cm-1": 145, "symmetry": "Ag", "relative_intensity": null, "raman_active": true, "kinetic_energy": "S 85%"}, {"frequency_cm-1": 147, "symmetry": "Au (∥ b)", "relative_intensity": 0, "raman_active": false, "kinetic_energy": "S 86%", "motion": "turns BS₃ groups"}, {"frequency_cm-1": 148, "symmetry": "Bu (⊥ b)", "relative_intensity": 6, "raman_active": false, "kinetic_energy": "S 78%, Ba 17%"}, {"frequency_cm-1": 153, "symmetry": "Bu (⊥ b)", "relative_intensity": 9, "raman_active": false, "kinetic_energy": "S 81%, Ba 17%", "motion": "turns BS₃ groups"}, {"frequency_cm-1": 154, "symmetry": "Bg", "relative_intensity": null, "raman_active": true, "kinetic_energy": "S 83%", "motion": "turns BS₃ groups"}, {"frequency_cm-1": 163, "symmetry": "Ag", "relative_intensity": null, "raman_active": true, "kinetic_energy": "S 87%", "motion": "turns BS₃ groups"}, {"frequency_cm-1": 168, "symmetry": "Bg", "relative_intensity": null, "raman_active": true, "kinetic_energy": "S 73%, Ba 21%"}, {"frequency_cm-1": 169, "symmetry": "Au (∥ b)", "relative_intensity": 0, "raman_active": false, "kinetic_energy": "S 69%, Ba 22%", "motion": "shifts BS₃ groups"}, {"frequency_cm-1": 173, "symmetry": "Ag", "relative_intensity": null, "raman_active": true, "kinetic_energy": "S 90%", "motion": "turns BS₃ groups"}, {"frequency_cm-1": 177, "symmetry": "Au (∥ b)", "relative_intensity": 7, "raman_active": false, "kinetic_energy": "S 93%", "motion": "turns BS₃ groups"}, {"frequency_cm-1": 186, "symmetry": "Bg", "relative_intensity": null, "raman_active": true, "kinetic_energy": "S 88%", "motion": "turns BS₃ groups"}, {"frequency_cm-1": 187, "symmetry": "Bu (⊥ b)", "relative_intensity": 5, "raman_active": false, "kinetic_energy": "S 95%", "motion": "turns BS₃ groups"}, {"frequency_cm-1": 268, "symmetry": "Au (∥ b)", "relative_intensity": 3, "raman_active": false, "kinetic_energy": "S 96%", "motion": "bends BS₃ groups"}, {"frequency_cm-1": 268, "symmetry": "Ag", "relative_intensity": null, "raman_active": true, "kinetic_energy": "S 97%", "motion": "bends BS₃ groups"}, {"frequency_cm-1": 275, "symmetry": "Bu (⊥ b)", "relative_intensity": 4, "raman_active": false, "kinetic_energy": "S 96%", "motion": "bends BS₃ groups"}, {"frequency_cm-1": 278, "symmetry": "Bg", "relative_intensity": null, "raman_active": true, "kinetic_energy": "S 97%", "motion": "bends BS₃ groups"}, {"frequency_cm-1": 301, "symmetry": "Bg", "relative_intensity": null, "raman_active": true, "kinetic_energy": "S 95%", "motion": "bends BS₃ groups"}, {"frequency_cm-1": 301, "symmetry": "Bu (⊥ b)", "relative_intensity": 2, "raman_active": false, "kinetic_energy": "S 95%", "motion": "bends BS₃ groups"}, {"frequency_cm-1": 304, "symmetry": "Ag", "relative_intensity": null, "raman_active": true, "kinetic_energy": "S 96%", "motion": "bends BS₃ groups"}, {"frequency_cm-1": 304, "symmetry": "Au (∥ b)", "relative_intensity": 2, "raman_active": false, "kinetic_energy": "S 96%", "motion": "bends BS₃ groups"}, {"frequency_cm-1": 443, "symmetry": "Bu (⊥ b)", "relative_intensity": 0, "raman_active": false, "kinetic_energy": "S 100%", "motion": "stretches B–S symmetrically"}, {"frequency_cm-1": 443, "symmetry": "Au (∥ b)", "relative_intensity": 1, "raman_active": false, "kinetic_energy": "S 100%", "motion": "stretches B–S symmetrically"}, {"frequency_cm-1": 444, "symmetry": "Ag", "relative_intensity": null, "raman_active": true, "kinetic_energy": "S 100%", "motion": "stretches B–S symmetrically"}, {"frequency_cm-1": 444, "symmetry": "Bg", "relative_intensity": null, "raman_active": true, "kinetic_energy": "S 100%", "motion": "stretches B–S symmetrically"}, {"frequency_cm-1": 469, "symmetry": "Bg", "relative_intensity": null, "raman_active": true, "kinetic_energy": "B 89%", "motion": "bends BS₃ groups"}, {"frequency_cm-1": 472, "symmetry": "Bu (⊥ b)", "relative_intensity": 0, "raman_active": false, "kinetic_energy": "B 89%", "motion": "bends BS₃ groups"}, {"frequency_cm-1": 472, "symmetry": "Ag", "relative_intensity": null, "raman_active": true, "kinetic_energy": "B 88%", "motion": "bends BS₃ groups"}, {"frequency_cm-1": 476, "symmetry": "Au (∥ b)", "relative_intensity": 0, "raman_active": false, "kinetic_energy": "B 88%", "motion": "bends BS₃ groups"}, {"frequency_cm-1": 781, "symmetry": "Bu (⊥ b)", "relative_intensity": 41, "raman_active": false, "kinetic_energy": "B 84%, S 16%", "motion": "stretches B–S antisymmetrically"}, {"frequency_cm-1": 783, "symmetry": "Bg", "relative_intensity": null, "raman_active": true, "kinetic_energy": "B 84%, S 16%", "motion": "stretches B–S antisymmetrically"}, {"frequency_cm-1": 783, "symmetry": "Ag", "relative_intensity": null, "raman_active": true, "kinetic_energy": "B 84%, S 16%", "motion": "stretches B–S antisymmetrically"}, {"frequency_cm-1": 787, "symmetry": "Au (∥ b)", "relative_intensity": 82, "raman_active": false, "kinetic_energy": "B 84%, S 16%", "motion": "stretches B–S antisymmetrically"}, {"frequency_cm-1": 846, "symmetry": "Bu (⊥ b)", "relative_intensity": 100, "raman_active": false, "kinetic_energy": "B 86%", "motion": "stretches B–S antisymmetrically"}, {"frequency_cm-1": 849, "symmetry": "Ag", "relative_intensity": null, "raman_active": true, "kinetic_energy": "B 85%", "motion": "stretches B–S antisymmetrically"}, {"frequency_cm-1": 850, "symmetry": "Au (∥ b)", "relative_intensity": 64, "raman_active": false, "kinetic_energy": "B 85%", "motion": "stretches B–S antisymmetrically"}, {"frequency_cm-1": 862, "symmetry": "Bg", "relative_intensity": null, "raman_active": true, "kinetic_energy": "B 85%, S 15%", "motion": "stretches B–S antisymmetrically"}]}, "structure": {"cell": {"a": 10.738, "b": 6.823, "c": 16.043, "beta": 100.79}, "sites": [["Ba", "4e", 0, 0.0179, 0.25], ["Ba", "8f", 0.1631, 0.4867, 0.5872], ["B", "8f", 0.1382, 0.3989, 0.8652], ["S", "8f", 0.0774, 0.2087, 0.9286], ["S", "8f", 0.1117, 0.3451, 0.3909], ["S", "8f", 0.2192, 0.316, 0.7818]], "relaxed_in": "r²SCAN+rVV10", "starting_structure": "a guess, made by putting other elements into another crystal's structure, and relaxing or resizing it with learned potentials"}, "ground_state": {"method": "r²SCAN+rVV10", "program": "dft", "energy_above_hull_meV_per_atom": 11, "magnetic_order": "none"}, "notes_on_the_results": {"notes": ["The second strongest line, at 787 cm⁻¹, is 82% as strong as the strongest, so a small error could make them change places.", "The Born charges, as means over directions and each element's atoms, are 2.60 for Ba, 1.41 for B and −1.77 for S. A line's dipole needn't follow from the mean Born charges, since their principal values run from −0.29 to 2.64 for B and from −2.59 to −1.32 for S."]}, "run_times": {"this_property": ["r²SCAN+rVV10 finite-difference Γ-point phonons with their ground state (22 atoms, 30 k-points): 5.2 min on 16 vCPUs (Intel Xeon).", "r²SCAN DFPT permittivity and Born charges with their ground state (22 atoms, 30 k-points, further k-points of its own for the field's response): 29 s on 16 vCPUs (AMD EPYC).", "Together these used 91 vCPU-minutes."]}}